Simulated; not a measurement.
{"material": "F-43m GaP(111)B on P6₃mc ZnS(0001)A [4H polytype]", "family": "junctions of semiconductors and insulators", "design": {"substrate": "ZnS P6_3mc", "film": "GaP", "fit": 1}, "method": "One abrupt interface between two stoichiometric slabs in vacuum, at 0 K, with the film strained to the substrate. Indices are on the axes of each space group's standard setting. Each crystal was relaxed beforehand in r²SCAN+rVV10 in VASP. The learned potential PET-MAD ranked its faces and endings, and with D3 chose the arrangement, and but for magnetic metals and some other magnets set the film's thinning and inner displacements and each slab's far face, which DFT holds as they are. r²SCAN+rVV10 in our DFT code (PAW, 480 eV, dipole correction) relaxed up to 6 Å on each side of the interface, and the same atoms of each slab alone, for up to three pairs of endings. The values are those of the pair with the highest work of separation less the cost of its two cuts, which is the potential's less what the bare slabs gain in DFT. Band edges are those of the unstrained bulk crystals in HSE06, plus any spin–orbit shift from r²SCAN in VASP, lined up by the atoms' potentials in each slab's middle, and followed to the interface along any field there.", "check_against_measurements": {"summary": "The valence offsets were compared with published measurements on 103 pairs, whatever face was measured, and the conduction offsets on 40, many of them derived from measured gaps. They were 0.91 and 0.93 eV off (root mean square). Half of the valence offsets were within 0.38 eV, but 19 missed by over 1 eV, and the worst by 3.9 eV. Sorted afterwards, those with a face that is said to be made neutral by a partly filled plane, or with a warning of a field, did no better than predicting no change, and those with a gap of over 6 eV were about 1.2 eV off. The work and the dipole are unchecked. About a fifth of the library was added after this comparison: most of its magnets, ordered alloys and semimetals, every crystal of over 24 atoms, and those with Pr, Nd or a noble gas.", "properties": {"valence offset": {"bar": "missed, with a mean error in a change of 0.92 eV, against a bar of 0.35 and 1.76 for predicting no change", "least_change_taken_as_resolved": "0.95 eV"}, "conduction offset": {"bar": "missed, with a mean error in a change of 0.70 eV, against a bar of 0.35 and 1.42 for predicting no change", "least_change_taken_as_resolved": "0.95 eV"}}}, "warnings": ["Nothing tests how far the two crystals would react in time, or whether this interface could be grown. Other faces, endings or oxygen contents can give very different values."], "caution": "Some of these results are doubtful; see the notes after them.", "substrate": {"formula": "ZnS", "space_group": "P6_3mc", "lattice_lengths_A": [3.796, 3.796, 12.425], "face": "(0001)A", "cells_in_the_ending": 4, "outer_planes_before_relaxing": "S, Zn₄ at 2.3 Å", "on_the_relaxed_bare_face": "each element's outermost atom lies at a depth of 0.0 Å for S and 1.6 Å for Zn", "hse06_gap_eV": 3.44, "r2scan_rvv10_gap_without_spin_orbit_coupling_eV": 2.73, "spin_orbit_coupling_included": true, "bare_ionisation_energy_eV": 7.79, "bare_electron_affinity_eV": 4.35}, "film": {"formula": "GaP", "space_group": "F-43m", "lattice_lengths_A": [5.434, 5.434, 5.434], "face": "(111)B", "cells_in_the_ending": 4, "outer_planes_before_relaxing": "P₃, Ga₄ at 0.8 Å", "on_the_relaxed_bare_face": "each element's outermost atom lies at a depth of 0.0 Å for P and 1.0 Å for Ga", "note": "The lattice lengths are the unstrained crystal's, and the bare levels the strained film's.", "hse06_gap_eV": 2.21, "r2scan_rvv10_gap_without_spin_orbit_coupling_eV": 1.79, "spin_orbit_coupling_included": true, "bare_ionisation_energy_eV": 6.5, "bare_electron_affinity_eV": 4.28}, "fit": "4 cells of GaP(111)B on 4 of ZnS(0001)A, with [1-10] along [11-20], in 49.9 Å² and 128 atoms; the film is strained by −1.2% and −1.2% in the plane and +0.6% along its normal", "values": {"valence_offset_eV": 0.73, "conduction_offset_eV": -0.5, "work_of_separation_J_per_m2": 2.61, "shortest_distance_across_A": 2.34, "interface_dipole_eV": -0.56, "alignment": "straddling (type I), with the lower conduction edge in GaP and the higher valence edge in GaP"}, "standard_errors": {"work_of_separation_J_per_m2": 0.05, "interface_dipole_eV": 0.43}, "definitions": {"valence_offset_eV": "The film's valence edge less the substrate's.", "conduction_offset_eV": "The film's conduction edge less the substrate's.", "work_of_separation_J_per_m2": "The energy to part the interface into two relaxed slabs, with the film still strained.", "shortest_distance_across_A": "The shortest distance between an atom of the substrate and one of the film.", "interface_dipole_eV": "How far joining raises the film's levels against the substrate's, from where a common vacuum level puts them.", "standard_errors": "Rough allowances for tied endings, a field in a slab, charge in r²SCAN's bands or a semimetal's gap on the k-mesh. They aren't statistical, and leave out the method's own error."}, "search": ["the learned potential PET-MAD, with D3's dispersion, relaxed 64 placings of 4 pairs of endings, and has a work of separation of 2.50 J/m² for this one", "ZnS(0001)A is made neutral by a partly filled outer plane, and ends, before relaxing and in 4 cells of its face, in S, Zn₄ at 2.3 Å", "GaP(111)B is made neutral by a partly filled outer plane, and ends, before relaxing and in 4 cells of its face, in P₃, Ga₄ at 0.8 Å", "this ZnS is the 4H polytype, with four planes of anions to a repeat"], "other_endings": ["in the same DFT with ZnS ending in another arrangement of the same planes, which ranks 0.05 J/m² behind: valence offset +0.73 eV, conduction offset −0.50 eV, dipole +0.30 eV and work of separation 2.52 J/m², with a bare ionisation energy of 6.93 eV for ZnS and P–Zn nearest across (its joined cell's furthest atom, of Ga, moved 0.09 Å; less sure, for states deep in a bare slab's gap and a rearranged bare slab)", "in the same DFT with ZnS ending in another arrangement of the same planes and GaP ending in Ga, P₄ at 2.4 Å, which ranks 1.47 J/m² behind: valence offset +1.54 eV, conduction offset +0.31 eV, dipole −0.27 eV and work of separation 0.94 J/m², with a bare ionisation energy of 6.93 eV for ZnS, a bare ionisation energy of 5.12 eV for GaP and P–S nearest across (its joined cell's furthest atom, of Ga, moved 2.21 Å; less sure, for states deep in a bare slab's gap, a rearranged joined cell and a rearranged bare slab)", "another pair of endings ties with the first, in this ranking or in the potential's alone, so its values could have come first"], "bonding": "shortest distance across 2.34 Å (P–Zn, the film's atom first); contacts within 1.17 times their covalent radii and 0.7 Å of both atoms' shortest: P–Zn 6.0 per nm² at 2.34 Å, Ga–S 6.0 per nm² at 2.41 Å", "structure": {"cell_A": [[7.592, 0.0, 0.0], [-3.796, 6.575, 0.0], [0.0, 0.0, 64.0]], "symbols": "S S S Zn Zn Zn Zn S S S S Zn Zn Zn Zn S S S S Zn Zn Zn Zn S S S S Zn Zn Zn Zn S S S S Zn Zn Zn Zn S S S S Zn Zn Zn Zn S S S S Zn Zn Zn Zn S S S S Zn Zn Zn Zn S P Ga Ga Ga Ga P P P P Ga Ga Ga Ga P P P P Ga Ga Ga Ga P P P P Ga Ga Ga Ga P P P P Ga Ga Ga Ga P P P P Ga Ga Ga Ga P P P P Ga Ga Ga Ga P P P P Ga Ga Ga Ga P P P", "substrate_atoms": 64, "positions_from_the_learned_potential_A": [[-3.76, 6.56, 7.18], [-1.9, 3.34, 7.18], [-0.04, 6.56, 7.18], [1.89, 5.92, 8.11], [4.18, 1.98, 8.11], [-1.9, 5.49, 8.07], [-0.38, 1.98, 8.11], [1.9, 5.48, 10.38], [3.79, 2.2, 10.38], [-1.9, 5.48, 10.42], [0.0, 2.2, 10.38], [-3.78, 6.57, 11.17], [-1.9, 3.3, 11.17], [-0.01, 6.57, 11.17], [1.9, 3.29, 11.16], [0.0, 0.0, 13.5], [-1.9, 3.29, 13.5], [0.0, 6.57, 13.5], [1.9, 3.29, 13.5], [5.69, 1.1, 14.28], [3.8, 4.38, 14.28], [1.9, 1.1, 14.28], [0.0, 4.38, 14.28], [5.69, 1.1, 16.61], [3.8, 4.38, 16.61], [1.9, 1.1, 16.61], [0.0, 4.38, 16.61], [0.0, 0.0, 17.39], [-1.9, 3.29, 17.39], [0.0, 6.57, 17.39], [1.9, 3.29, 17.39], [0.0, 0.0, 19.71], [-1.9, 3.29, 19.71], [0.0, 6.57, 19.71], [1.9, 3.29, 19.71], [1.9, 5.48, 20.49], [3.8, 2.19, 20.49], [-1.9, 5.48, 20.49], [0.0, 2.19, 20.49], [1.9, 5.48, 22.82], [3.8, 2.19, 22.82], [-1.9, 5.48, 22.82], [0.0, 2.19, 22.82], [0.0, 0.0, 23.6], [-1.9, 3.29, 23.6], [0.0, 6.57, 23.6], [1.9, 3.29, 23.6], [3.8, 6.57, 25.92], [5.69, 3.28, 25.92], [-0.0, 6.57, 25.92], [1.9, 3.28, 25.92], [5.69, 1.09, 26.69], [3.79, 4.38, 26.7], [1.9, 1.09, 26.7], [0.0, 4.38, 26.7], [5.69, 1.08, 29.01], [3.8, 4.37, 29.03], [1.9, 1.08, 29.03], [-0.0, 4.37, 29.03], [3.78, 6.57, 29.85], [5.69, 3.26, 29.85], [0.01, 6.57, 29.85], [1.9, 3.28, 29.77], [1.9, 3.26, 32.21], [5.7, 3.26, 56.82], [1.91, 1.07, 54.47], [5.7, 1.31, 55.28], [4.01, 4.24, 55.29], [-0.21, 4.23, 55.28], [1.9, 5.45, 54.8], [-1.89, 5.43, 54.16], [-0.02, 2.18, 54.15], [3.83, 2.18, 54.16], [-1.89, 5.46, 51.82], [1.9, 5.45, 52.25], [3.79, 2.15, 51.82], [0.02, 2.15, 51.82], [1.9, 3.33, 51.15], [5.7, 3.26, 51.1], [3.75, 6.51, 51.15], [0.06, 6.51, 51.15], [5.7, 3.26, 48.79], [1.9, 3.26, 48.79], [0.01, 6.54, 48.79], [3.8, 6.54, 48.79], [1.9, 1.06, 47.98], [5.7, 1.06, 47.98], [3.8, 4.35, 47.98], [0.01, 4.35, 47.98], [5.7, 1.06, 45.63], [1.9, 1.06, 45.63], [0.01, 4.35, 45.63], [3.8, 4.35, 45.63], [-1.89, 5.45, 44.82], [1.9, 5.45, 44.82], [3.8, 2.16, 44.82], [0.01, 2.16, 44.82], [1.9, 5.45, 42.47], [-1.89, 5.45, 42.47], [0.01, 2.16, 42.47], [3.8, 2.16, 42.47], [5.7, 3.26, 41.67], [1.9, 3.26, 41.67], [0.01, 6.54, 41.67], [3.8, 6.54, 41.67], [1.9, 3.26, 39.31], [5.7, 3.26, 39.31], [3.8, 6.54, 39.31], [0.01, 6.54, 39.31], [5.7, 1.06, 38.51], [1.9, 1.06, 38.51], [0.01, 4.35, 38.51], [3.8, 4.35, 38.51], [1.9, 1.06, 36.17], [5.7, 1.07, 36.16], [3.81, 4.36, 36.17], [-0.0, 4.36, 36.17], [1.9, 5.44, 35.36], [-1.89, 5.45, 35.37], [0.02, 2.17, 35.36], [3.79, 2.17, 35.36], [-1.89, 5.46, 33.03], [1.9, 5.54, 33.02], [3.87, 2.13, 33.02], [-0.07, 2.13, 33.02], [-1.89, 3.29, 32.17], [-3.77, 6.54, 32.17], [-0.01, 6.54, 32.17]], "relaxed_positions_A": [[-3.76, 6.56, 7.18], [-1.9, 3.34, 7.18], [-0.04, 6.56, 7.18], [1.89, 5.92, 8.11], [4.18, 1.98, 8.11], [-1.9, 5.49, 8.07], [-0.38, 1.98, 8.11], [1.9, 5.48, 10.38], [3.79, 2.2, 10.38], [-1.9, 5.48, 10.42], [0.0, 2.2, 10.38], [-3.78, 6.57, 11.17], [-1.9, 3.3, 11.17], [-0.01, 6.57, 11.17], [1.9, 3.29, 11.16], [0.0, 0.0, 13.5], [-1.9, 3.29, 13.5], [0.0, 6.57, 13.5], [1.9, 3.29, 13.5], [5.69, 1.1, 14.28], [3.8, 4.38, 14.28], [1.9, 1.1, 14.28], [0.0, 4.38, 14.28], [5.69, 1.1, 16.61], [3.8, 4.38, 16.61], [1.9, 1.1, 16.61], [0.0, 4.38, 16.61], [0.0, 0.0, 17.39], [-1.9, 3.29, 17.39], [0.0, 6.57, 17.39], [1.9, 3.29, 17.39], [0.0, 0.0, 19.71], [-1.9, 3.29, 19.71], [0.0, 6.57, 19.71], [1.9, 3.29, 19.71], [1.9, 5.48, 20.49], [3.8, 2.19, 20.49], [-1.9, 5.48, 20.49], [0.0, 2.19, 20.49], [1.9, 5.48, 22.82], [3.8, 2.19, 22.82], [-1.9, 5.48, 22.82], [0.0, 2.19, 22.82], [0.0, 0.0, 23.6], [-1.9, 3.29, 23.6], [0.0, 6.57, 23.6], [1.9, 3.29, 23.6], [3.8, 6.57, 25.92], [5.69, 3.28, 25.92], [-0.0, 6.57, 25.92], [1.9, 3.28, 25.92], [5.69, 1.09, 26.69], [3.79, 4.38, 26.7], [1.9, 1.09, 26.7], [0.0, 4.38, 26.7], [5.7, 1.08, 29.01], [3.8, 4.37, 29.03], [1.9, 1.08, 29.04], [-0.0, 4.37, 29.03], [3.79, 6.57, 29.84], [5.7, 3.26, 29.84], [0.01, 6.57, 29.84], [1.9, 3.28, 29.77], [1.9, 3.27, 32.22], [5.7, 3.27, 56.84], [1.9, 1.08, 54.5], [5.7, 1.32, 55.3], [4.01, 4.25, 55.31], [-0.21, 4.24, 55.31], [1.9, 5.46, 54.83], [-1.89, 5.44, 54.18], [-0.02, 2.19, 54.18], [3.83, 2.19, 54.18], [-1.89, 5.47, 51.85], [1.9, 5.46, 52.27], [3.79, 2.16, 51.85], [0.02, 2.16, 51.84], [1.9, 3.34, 51.17], [5.7, 3.27, 51.12], [3.74, 6.52, 51.17], [0.06, 6.52, 51.17], [5.7, 3.27, 48.81], [1.9, 3.27, 48.81], [0.0, 6.55, 48.81], [3.8, 6.55, 48.81], [1.9, 1.07, 48.0], [5.7, 1.07, 48.0], [3.8, 4.36, 48.0], [0.0, 4.36, 48.0], [5.7, 1.07, 45.65], [1.9, 1.07, 45.65], [0.0, 4.36, 45.65], [3.8, 4.36, 45.65], [-1.89, 5.46, 44.85], [1.9, 5.46, 44.85], [3.8, 2.17, 44.85], [0.0, 2.17, 44.85], [1.9, 5.46, 42.49], [-1.89, 5.46, 42.49], [0.0, 2.17, 42.49], [3.8, 2.17, 42.49], [5.7, 3.27, 41.69], [1.9, 3.27, 41.69], [0.0, 6.55, 41.69], [3.8, 6.55, 41.69], [1.9, 3.27, 39.34], [5.7, 3.27, 39.34], [3.8, 6.55, 39.34], [0.0, 6.55, 39.34], [5.7, 1.07, 38.53], [1.9, 1.07, 38.53], [0.0, 4.36, 38.53], [3.8, 4.36, 38.53], [1.9, 1.07, 36.18], [5.7, 1.08, 36.17], [3.81, 4.37, 36.18], [-0.0, 4.37, 36.18], [1.9, 5.45, 35.37], [-1.89, 5.46, 35.38], [0.02, 2.18, 35.37], [3.79, 2.18, 35.38], [-1.89, 5.46, 33.03], [1.9, 5.54, 33.03], [3.87, 2.13, 33.03], [-0.07, 2.13, 33.03], [-1.89, 3.29, 32.17], [-3.77, 6.55, 32.17], [-0.02, 6.55, 32.17]], "largest_force_eV_per_A": 0.011}, "notes_on_the_results": {"known_limit": "Our DFT code often warns that a k-mesh, which is shifted off Γ, lacks the crystal's symmetry. For 107 bulk crystals with that warning, the HSE06 gaps were within 0.1 eV of VASP's. Its effect on the slabs is untested. ", "warnings": ["Alone, the slab of ZnS has states deep in its gap, as a face that isn't fully reconstructed does. Its bare levels, the dipole and the work may therefore be far from a real surface's, and so may the line-up where the crystals hardly bond.", "Alone, the slab of GaP has states deep in its gap, as a face that isn't fully reconstructed does. Its bare levels, the dipole and the work may therefore be far from a real surface's, and so may the line-up where the crystals hardly bond.", "Alone, the slab of ZnS has rearranged, moving an atom of S by 2.0 Å. Its bare levels are that slab's, and the work is measured against it."]}, "run_times": ["structure search with the learned potential PET-MAD and D3 (128 atoms): 427 s on 16 vCPUs (AMD EPYC).", "r²SCAN+rVV10 potentials and edges of a bulk crystal in our DFT code, 2 runs (2 to 8 atoms): 3 to 7 s each on 16 vCPUs (AMD EPYC).", "HSE06 band edges of a bulk crystal in our DFT code, 2 runs (2 to 8 atoms): 8 to 20 s each on 16 vCPUs (Intel Xeon).", "r²SCAN+rVV10 relaxation of a slab in our DFT code, 7 runs (64 to 128 atoms): 96 to 542 s each on 16 vCPUs (AMD EPYC).", "r²SCAN+rVV10 single point of a slab in our DFT code, 7 runs (64 to 128 atoms): 37 to 209 s each on 16 vCPUs (AMD EPYC, Intel Xeon)."]}